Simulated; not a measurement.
{"series": "Ordered monolayers: R = butyl; bare α-Al₂O₃(0001); 5.11 molecules per nm²", "what_changes": "the head", "about": "These values are gathered from the members' own records, and the series may have further members that aren't given here. A pair of members is compared in the methods that have both. The methods disagree on it if two put it in opposite orders, each by more than any stated margin, and it's otherwise too close to tell if one is within that margin. Signs are counted likewise. A percentage is null where the mean size is within the margin. Agreement between methods doesn't show that they're right.", "quantities": [{"quantity": "the energy of the equation, per molecule, in eV", "methods_and_checks": ["Plane-wave PAW DFT in VASP 6.6.1, at 0 K with no vibrations. rev-vdW-DF2 relaxed the structures, and r²SCAN+rVV10, optB88-vdW and BEEF-vdW are single points on those. These calculations missed our marks against measured monolayers, as their changes of work function are off by 69 to 87%, mostly too negative, and their energies are unchecked. A second, harder search of 55 random layers found a packing over 0.1 eV lower for 3 of them, by up to 0.3 eV (16%). It moved their changes of work function, which depend strongly on the packing, by about 0.14 eV (12%) on average, and by up to 1.6 eV."], "members": [{"member": "R–COOH → RCOO* + H*", "rev-vdW-DF2": -2.44, "r²SCAN+rVV10": -2.56, "optB88-vdW": -2.71, "BEEF-vdW": -2.17}, {"member": "R–NH₂ → RNH₂*", "rev-vdW-DF2": -1.73, "r²SCAN+rVV10": -1.83, "optB88-vdW": -1.94, "BEEF-vdW": -1.41}, {"member": "R–OH → RO* + H*", "rev-vdW-DF2": -1.93, "r²SCAN+rVV10": -2.04, "optB88-vdW": -2.17, "BEEF-vdW": -1.78}, {"member": "R–PO(OH)₂ → RPO₃H* + H*", "note": "Protons moved as it relaxed. In each cell the molecules have given 2 to the face, where by the equation they give 1. The values are of the relaxed structure. One of the face's Al has moved by 1.9 Å under the layer, and the values include that change of the face.", "rev-vdW-DF2": -3.65, "r²SCAN+rVV10": -3.98, "optB88-vdW": -3.97, "BEEF-vdW": -2.99}, {"member": "R–SO₃H → RSO₃* + H*", "rev-vdW-DF2": -2.64, "r²SCAN+rVV10": -2.88, "optB88-vdW": -2.97, "BEEF-vdW": -2.14}], "agreement": {"margin": 0.1, "all methods": {"on_each_member's_sign": {"agree": 5, "disagree": 0}, "on_each_pair's_order": {"agree": 9, "disagree": 0, "too_close_to_tell": 1}}, "r²SCAN+rVV10 against rev-vdW-DF2": {"on_each_member's_sign": {"agree": 5, "disagree": 0}, "on_each_pair's_order": {"agree": 10, "disagree": 0}, "mean_difference": -0.18, "mean_absolute_difference_as_percent_of_the_mean_size": 7.3, "mean_absolute_difference_in_changes_between_members_as_percent_of_their_mean_size": 13.0}, "optB88-vdW against rev-vdW-DF2": {"on_each_member's_sign": {"agree": 5, "disagree": 0}, "on_each_pair's_order": {"agree": 10, "disagree": 0}, "mean_difference": -0.274, "mean_absolute_difference_as_percent_of_the_mean_size": 11.1, "mean_absolute_difference_in_changes_between_members_as_percent_of_their_mean_size": 7.0}, "BEEF-vdW against rev-vdW-DF2": {"on_each_member's_sign": {"agree": 5, "disagree": 0}, "on_each_pair's_order": {"agree": 9, "disagree": 0, "too_close_to_tell": 1}, "mean_difference": 0.38, "mean_absolute_difference_as_percent_of_the_mean_size": 15.3, "mean_absolute_difference_in_changes_between_members_as_percent_of_their_mean_size": 27.5}}}, {"quantity": "the change of work function, in eV", "methods_and_checks": ["Plane-wave PAW DFT in VASP 6.6.1, at 0 K with no vibrations. rev-vdW-DF2 relaxed the structures, and r²SCAN+rVV10, optB88-vdW and BEEF-vdW are single points on those. These calculations missed our marks against measured monolayers, as their changes of work function are off by 69 to 87%, mostly too negative, and their energies are unchecked. A second, harder search of 55 random layers found a packing over 0.1 eV lower for 3 of them, by up to 0.3 eV (16%). It moved their changes of work function, which depend strongly on the packing, by about 0.14 eV (12%) on average, and by up to 1.6 eV."], "members": [{"member": "R–COOH → RCOO* + H*", "rev-vdW-DF2": -0.37, "r²SCAN+rVV10": -0.29, "optB88-vdW": -0.35, "BEEF-vdW": -0.24}, {"member": "R–NH₂ → RNH₂*", "rev-vdW-DF2": -3.68, "r²SCAN+rVV10": -3.73, "optB88-vdW": -3.71, "BEEF-vdW": -3.71}, {"member": "R–OH → RO* + H*", "rev-vdW-DF2": 1.31, "r²SCAN+rVV10": 1.45, "optB88-vdW": 1.32, "BEEF-vdW": 1.44}, {"member": "R–PO(OH)₂ → RPO₃H* + H*", "note": "Protons moved as it relaxed. In each cell the molecules have given 2 to the face, where by the equation they give 1. The values are of the relaxed structure. One of the face's Al has moved by 1.9 Å under the layer, and the values include that change of the face.", "rev-vdW-DF2": -0.18, "r²SCAN+rVV10": -0.04, "optB88-vdW": -0.16, "BEEF-vdW": -0.03}, {"member": "R–SO₃H → RSO₃* + H*", "rev-vdW-DF2": -2.04, "r²SCAN+rVV10": -1.99, "optB88-vdW": -2.05, "BEEF-vdW": -1.96}], "agreement": {"margin": 0.3, "all methods": {"on_each_member's_sign": {"agree": 3, "disagree": 0, "too_close_to_tell": 2}, "on_each_pair's_order": {"agree": 9, "disagree": 0, "too_close_to_tell": 1}}, "r²SCAN+rVV10 against rev-vdW-DF2": {"on_each_member's_sign": {"agree": 3, "disagree": 0, "too_close_to_tell": 2}, "on_each_pair's_order": {"agree": 9, "disagree": 0, "too_close_to_tell": 1}, "mean_difference": 0.072, "mean_absolute_difference_as_percent_of_the_mean_size": 6.1, "mean_absolute_difference_in_changes_between_members_as_percent_of_their_mean_size": 4.0}, "optB88-vdW against rev-vdW-DF2": {"on_each_member's_sign": {"agree": 4, "disagree": 0, "too_close_to_tell": 1}, "on_each_pair's_order": {"agree": 9, "disagree": 0, "too_close_to_tell": 1}, "mean_difference": 0.002, "mean_absolute_difference_as_percent_of_the_mean_size": 1.2, "mean_absolute_difference_in_changes_between_members_as_percent_of_their_mean_size": 1.1}, "BEEF-vdW against rev-vdW-DF2": {"on_each_member's_sign": {"agree": 3, "disagree": 0, "too_close_to_tell": 2}, "on_each_pair's_order": {"agree": 9, "disagree": 0, "too_close_to_tell": 1}, "mean_difference": 0.092, "mean_absolute_difference_as_percent_of_the_mean_size": 6.9, "mean_absolute_difference_in_changes_between_members_as_percent_of_their_mean_size": 3.5}}}]}